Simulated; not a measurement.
{"formula": "CmBS3", "space_group": "Pna2_1", "property": "orbital make-up of the electronic states", "method": {"name": "r²SCAN, with Löwdin's projections of the states", "program": "our DFT code", "known_error": "In our tests on 61 crystals, our DFT code and VASP agreed within 0.05 eV on a centre and 1 point on a share nine times in ten, but another choice of orbitals often changes a share by 10 to 60% of itself, and typically moves a centre by 0.1 eV, or by 0.3 for an early metal's d and 0.7 for a metal's p."}, "notes": ["Our DFT code projects the states on free atoms' orbitals, made orthogonal by Löwdin's method, and our own script averages over energy, so counts and shares are approximate.", "A shell's centre is the mean energy of the middle 80% of its filled states, over all its element's atoms, and its marks are the means around their 10% and 90% points. Its count includes its share of the bonds, so a formally empty shell has one too.", "Energies are from the valence-band top, and states are counted down to −12 eV, or −17 for Cm 6d, B 2p and S 3p. A shell may have gaps between its marks, so its centre is a mean and needn't be a level. Weight in a distant band can pull a mark far out, and the centre too.", "In reality the 5f states of Cm are much changed by spin–orbit coupling and by correlation, which are left out, so their figures are only a rough guide.", "The shares of the highest filled and the lowest empty state are means over any states that are degenerate with them. Those within 0.3 eV can differ, since a flatter band nearby can outweigh that state.", "The rest of the states lies in shells that aren't named, such as most elements' outer s, or in no orbital, as between the atoms. Most metals' empty p shells aren't projected on, so their neighbours' counts and shares take in part of that weight.", "The d shell of Cm is wide enough to take in part of the neighbours' states, so its weight in the filled states can be too high.", "The remaining notes are on the crystal's structure and ground state.", "Nearly all the compounds of Cm from which the hull is built are copies of like elements' compounds, so a missing competing phase is likelier than usual.", "The gap in r²SCAN is typically 20 to 30% too narrow, by our tests.", "r²SCAN can choose the wrong magnetic order, or give one to a crystal that really has none."], "structure": {"cell": {"a": 7.37, "b": 6.11, "c": 8.86}, "sites": [["Cm", "4a", 0.1181, 0.0595, 0], ["B", "4a", 0.1435, 0.5994, 0.1697], ["S", "4a", 0.0045, 0.3854, 0.5082], ["S", "4a", 0.174, 0.8299, 0.298], ["S", "4a", 0.207, 0.865, 0.6987]], "relaxed_in": "r²SCAN", "starting_structure": "a guess, made by putting other elements into another crystal's structure, with its cell estimated from like compounds, by learned potentials and a fit to DFT's volumes"}, "values": {"filled_shells": {"Cm 6d": {"electrons_per_atom": 1.8, "centre_eV": null, "lower_mark_eV": null, "upper_mark_eV": -0.8}, "Cm 5f": {"electrons_per_atom": 7.1, "centre_eV": -2.55, "lower_mark_eV": -2.9, "upper_mark_eV": -1.9}, "B 2p": {"electrons_per_atom": 2.2, "centre_eV": null, "lower_mark_eV": null, "upper_mark_eV": -2.1}, "S 3p": {"electrons_per_atom": 4.5, "centre_eV": -2.38, "lower_mark_eV": -5.2, "upper_mark_eV": -0.5}}, "shares_within_0.3_eV_of_the_valence_band_top_percent": {"S 3p": 88, "Cm 6d": 4, "Cm 5f": 4, "B 2p": 2, "the rest": 3}, "shares_within_0.3_eV_of_the_conduction_band_bottom_percent": {"Cm 5f": 72, "B 2p": 11, "Cm 6d": 7, "S 3p": 4, "the rest": 5}, "shares_of_the_highest_filled_state_percent": {"S 3p": 89, "Cm 5f": 4, "Cm 6d": 3, "B 2p": 1, "the rest": 2}, "shares_of_the_lowest_empty_state_percent": {"Cm 5f": 51, "B 2p": 22, "Cm 6d": 12, "S 3p": 6, "the rest": 9}}, "ground_state": {"method": "r²SCAN", "program": "our DFT code", "energy_above_hull_meV_per_atom": 0, "magnetic_order": "antiferromagnetic"}, "notes_on_the_results": {"notes": ["Part of Cm 6d lies far down, among the s bands, which pull its lower mark down to −12.6 eV, and can pull its centre too, which comes out at −3.87 eV, so neither is given as a value.", "Part of B 2p lies far down, among the s bands, which pull its lower mark down to −12.4 eV, and can pull its centre too, which comes out at −6.37 eV, so neither is given as a value."]}, "run_times": {"this_property": ["Our DFT code, r²SCAN single point with density of states (20 atoms, 48 k-points, 504-point k-mesh for the density of states, spin-polarised): 4.0 min on 16 vCPUs (Intel Xeon)."]}}